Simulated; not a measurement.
{"film": "amorphous In–W oxide (In:W = 5:1)", "defect": "an oxygen vacancy", "series": "Oxygen vacancies in amorphous In–W oxide (In:W = 5:1), from site to site", "method": "Plane-wave PAW DFT in our DFT code, at the one k-point (¼, ¼, ¼) and at the film's own fixed lattice. r²SCAN found the structures, with the middle of a smooth cutoff at 330 eV in the searches and then at 540 eV. HSE06, DD-PBE0 and HISS are single points at those structures, at 510 eV. DD-PBE0 has 1/ε∞ = 0.258 of exact exchange, by the film's calculated ε∞, and HISS is a double range-separated hybrid. An even number of electrons was relaxed without spin, and then tested for a lower magnetic state in r²SCAN, but in the hybrids' single points only at saddles with a narrow gap, and where W has about a fifth or more of r²SCAN's highest filled level. \"HSE06, relaxed\" is no single point, but has each structure converged again in HSE06. At each charge DFT relaxed starting structures about the site, and for a full shell that stayed there a learned potential proposed more. The lowest form at the site was taken, which needn't be the lowest in the cell. Where hops were searched, it then settled, step by step, into any lower minimum that it reaches with its electrons kept, either over less than 0.2 eV or, if that minimum is no hop away, by a way no higher than its lowest hop. Values are for the settled form unless they say otherwise. No search was made for single electrons on one or two W ions, which r²SCAN may not hold. A vacancy lies at that O site of the perfect film which is left over when all O are matched to those by the least movement, so it can move while trapped electrons stay on some of the same metals. An ionised one often settles at another site, and its main level then includes that move. Annealing, which wasn't done, would let an ionised one find lower sites and the glass close up further about it, and so raise its levels. Where no other start held two electrons, some moved metals or an O by 1 to 3 Å to make room for them, and how fast such a form arises is unknown. A hop moves an O or H by over 1.5 Å to another site, or changes what an H is bonded to. It keeps any trapped electrons at every minimum and saddle on its way, and in r²SCAN has a barrier back of at least 0.15 eV. Its barrier is r²SCAN's highest saddle over the start, with no zero-point energy or correction for images. Where it has several, those within 0.1 eV of that one were tested too, and some lower ones, as where its prefactor is large. Its rate adds the waiting time over any of them that lengthens the wait by a quarter or more in some method. An untested one may still be the slowest. A rate is along that one way, and counts no time in any minimum but the start. A hop's end may fall further. A single hop may be undone, so these aren't the activation energies of diffusion. Climbing-image nudged elastic bands (NEBs) ran towards the likeliest neighbouring minima. A saddle was sought at each hump, and any that converged was relaxed down both sides, until saddles, or NEBs with no hump, joined the two ends, or a few rounds had run. The lowest hops found are given, with each sort of end in turn. Rates are from harmonic transition-state theory with quantum modes and no thermal expansion, times Skodje and Truhlar's tunnelling factor for a parabolic barrier. A prefactor is one saddle's rate divided by exp(−barrier/kT), so it includes the zero-point energy, which the barrier leaves out. Every method's rate has r²SCAN's prefactor, in which any other mode within 15 cm⁻¹ of zero counts as 15. The modes are the whole cell's, at the lower cutoff. Structures and charges are r²SCAN's. A metal counts as bonded to O and to H within 2.65 and 2.45 Å for In and 2.55 and 2.25 Å for W. A bond to O is broken or made if it passes that by 0.15 Å on both sides. Coordinates are in Å from the O, the vacant site, the H or the middle of two H.", "film's_making": "The film is modelled by 6 cubic and periodic cells of 165 atoms, with no surface and no hydrogen of their own. They're fully oxidised (In at +3, W at +6), so no cation dopes them, and they have no carriers. A learned potential cooled each from a melt, at 30 K/ps from 1,900 to 700 K, at no pressure. Its cations began mixed at random, and cells so small can't show whether they would separate. r²SCAN relaxed the cells to zero pressure, though a cube keeps a shear stress, mostly of 1 to 2 GPa, and aged them: it put a vacancy (neutral, and +2) or a proton at each O, or a hydride beside each metal atom, relaxed, undid that and relaxed again, and kept forms that were over 0.04 eV lower with no O–O or metal–metal bond. A wider search can still find lower ones. A sputtered or ALD film isn't made so, and its structure may differ.", "known_errors": "A random sample of defects was repeated, across some tens of amorphous oxides of In or Sn with various other cations. At the same structures, 55 r²SCAN barriers differed in VASP by 0.04 eV (root mean square; 5% of their mean). Against the RPA at the same structures, 227 barriers differed by 14% of their mean in r²SCAN, 8% in HSE06, 7% in DD-PBE0 and 18% in HISS (root mean squares). On average r²SCAN's were 7% lower, and HISS's 7% higher. The following tests are of the same methods in amorphous In–Ga–Zn oxides, and not in this film. At 34 sites r²SCAN's search was repeated with twice the effort and another seed. Of their 50 lowest barriers, 37 stayed within 0.05 eV. The rest moved by a median of 24%, and three several-fold, mostly as the defect began in another form. At the full cutoff and with opposite finite differences, 12 hops' r²SCAN prefactors moved by 0.08 of a decade (root mean square; 20%), but the harmonic approximation itself wasn't tested. Converged again in cells eight times as large, in r²SCAN at the lower cutoff, 61 barriers moved by 0.10 eV (root mean square; 12% of their mean), and most where the defect rearranges the film widely. Nine more had saddles whose filled level lay over r²SCAN's conduction edge or within 0.3 eV of it, and at least four of those ionised. Even with their electrons kept at the defect, the nine fell by 25% on average (17% in HSE06 at those structures), and two by over 75%. ", "lab_check": "Nothing that this method gives for defects in this film has been checked against measurements. Against six measured amorphous oxides with Sn or Mg, HSE06's gaps were on average 31% too narrow, and HISS's and DD-PBE0's 12 and 15% off (root mean squares). What follows is of the same method in oxides of In, Ga and Zn alone. We found no measured barrier or rate that is known to be this defect's, so these values are unchecked. Models of films' anneals and transistors' drift that were built on like calculations have missed their tests against measurements.", "cell": {"atoms": "In50 W10 O105", "side_Å": 13.17, "film's_density_g/cm³": 6.73}, "site": "cell 5, site 138 (In2W2), an O that was chosen at random, apart from its cell's others", "charges": [{"charge": "+2", "start": {"vacant_O_site_in_the_perfect_film,_which_isn't_the_chosen_one": {"its_metals_(and_how_many_O_each_has)": "W at 2.01 Å (5 O), In at 2.14 Å (5 O), In at 2.18 Å (6 O)", "Bader_charge_e": -1.27, "electron's_potential_energy_over_the_mean_at_O_eV": 0.19}}, "search": "12 relaxations at neighbouring places, 11 NEBs and 11 saddles", "hops": [{"hop": "the vacancy moves", "saddles_on_the_way": 1, "film's_change": {"furthest_move": "O by 1.93 Å", "move_over_0.5_Å": "3 O", "bonds_broken": "1 In–O", "bonds_made": "1 W–O"}, "saddle": {"its_unstable_mode_moves_most": "O", "moving_O's_metals": "In at 2.03 Å (4 O), In at 2.08 Å (6 O), In at 2.61 Å (5 O)", "atoms_within_3.5_Å_of_the_moving_O_xyz": "O 0.00 0.00 0.00; In 0.14 -2.00 -0.31; In 1.69 1.21 -0.03; In -1.76 0.34 -1.89; W -0.73 0.74 2.40; O 1.07 1.10 2.14; O -1.96 1.32 1.28; O -1.51 -1.68 -1.50; O 0.57 3.18 0.08; O -1.11 -0.92 2.93; O -1.75 2.44 -1.63", "imaginary_wavenumber_cm⁻¹": 86}, "end": {"metals_about_the_emptied_site": "In3"}, "end_over_the_start_eV": {"r²SCAN": -0.18, "HSE06": -0.11, "DD-PBE0": -0.11, "HISS": -0.1}, "barrier_eV": {"r²SCAN": 0.22, "HSE06": 0.28, "DD-PBE0": 0.28, "HISS": 0.33}, "barrier's_range_across_methods": {"eV": 0.1, "percent_of_their_mean": 37}, "zero-point_change_eV": -0.02, "rates": {"100 °C": {"prefactor_THz": 0.89, "log10_of_the_rate_per_second": {"r²SCAN": 8.9, "HSE06": 8.2, "DD-PBE0": 8.1, "HISS": 7.5}, "range_in_decades": 1.4}, "250 °C": {"prefactor_THz": 0.8, "log10_of_the_rate_per_second": {"r²SCAN": 9.8, "HSE06": 9.2, "DD-PBE0": 9.2, "HISS": 8.8}, "range_in_decades": 1.0}, "400 °C": {"prefactor_THz": 0.76, "log10_of_the_rate_per_second": {"r²SCAN": 10.2, "HSE06": 9.8, "DD-PBE0": 9.8, "HISS": 9.4}, "range_in_decades": 0.8}}, "notes": ["At the end, relaxing in HSE06 led to another structure, with a move of 0.8 Å, so that has no value."]}, {"hop": "the vacancy moves", "saddles_on_the_way": 1, "film's_change": {"furthest_move": "O by 2.91 Å", "move_over_0.5_Å": "4 O and 2 In", "bonds_broken": "5 In–O", "bonds_made": "4 In–O and 1 W–O"}, "saddle": {"its_unstable_mode_moves_most": "O", "moving_O's_metals": "In at 2.04 Å (5 O), W at 2.05 Å (5 O), In at 2.58 Å (6 O)", "atoms_within_3.5_Å_of_the_moving_O_xyz": "O 0.00 0.00 0.00; In 1.92 0.68 0.01; W -1.30 1.58 0.08; O -2.11 0.23 1.13; O 0.33 2.43 -0.54; In -0.32 -0.45 2.52; In -0.71 -0.99 -2.57; O -0.08 -2.40 1.72; O -2.30 1.62 -1.34; O 0.06 1.64 2.66; O -1.72 -2.41 -1.45; O 3.16 -0.91 -0.40; O -0.45 0.90 -3.33", "imaginary_wavenumber_cm⁻¹": 142}, "end": {"metals_about_the_emptied_site": "In3"}, "end_over_the_start_eV": {"r²SCAN": 0.53, "HSE06": 0.67, "DD-PBE0": 0.68, "HISS": 0.73}, "barrier_eV": {"r²SCAN": 0.88, "HSE06": 1.05, "DD-PBE0": 1.06, "HISS": 1.15}, "barrier's_range_across_methods": {"eV": 0.27, "percent_of_their_mean": 26}, "zero-point_change_eV": -0.07, "rates": {"100 °C": {"prefactor_THz": 21.0, "log10_of_the_rate_per_second": {"r²SCAN": 1.4, "HSE06": -0.8, "DD-PBE0": -1.0, "HISS": -2.2}, "range_in_decades": 3.6}, "250 °C": {"prefactor_THz": 14.0, "log10_of_the_rate_per_second": {"r²SCAN": 4.6, "HSE06": 3.1, "DD-PBE0": 2.9, "HISS": 2.1}, "range_in_decades": 2.6}, "400 °C": {"prefactor_THz": 11.0, "log10_of_the_rate_per_second": {"r²SCAN": 6.4, "HSE06": 5.2, "DD-PBE0": 5.1, "HISS": 4.4}, "range_in_decades": 2.0}}}, {"hop": "the vacancy moves", "saddles_on_the_way": 1, "film's_change": {"furthest_move": "O by 2.63 Å", "move_over_0.5_Å": "9 O and 2 In", "bonds_broken": "5 In–O", "bonds_made": "4 In–O and 4 W–O"}, "saddle": {"its_unstable_mode_moves_most": "O", "moving_O's_metals": "In at 2.04 Å (5 O), In at 2.08 Å (6 O)", "atoms_within_3.5_Å_of_the_moving_O_xyz": "O 0.00 0.00 0.00; In 0.08 0.17 2.03; In -0.90 1.71 -0.79; O 1.52 -1.27 1.69; O -1.70 1.63 1.45; In 2.70 -0.73 0.00; In -2.20 -1.37 -1.08; O 0.52 1.73 -2.27; O -2.49 0.62 -1.42; O 0.54 3.20 0.09; O 2.20 -2.13 -1.39; O -1.09 -3.02 -1.24; In 2.31 2.39 0.97; O 1.54 1.54 2.72", "imaginary_wavenumber_cm⁻¹": 143}, "end": {"metals_about_the_emptied_site": "In4"}, "end_over_the_start_eV": {"r²SCAN": -0.37, "HSE06": -0.3, "DD-PBE0": -0.29, "HISS": -0.31}, "barrier_eV": {"r²SCAN": 0.96, "HSE06": 0.99, "DD-PBE0": 1.0, "HISS": 1.04}, "barrier's_range_across_methods": {"eV": 0.08, "percent_of_their_mean": 8}, "zero-point_change_eV": -0.01, "rates": {"100 °C": {"prefactor_THz": 25.0, "log10_of_the_rate_per_second": {"r²SCAN": 0.5, "HSE06": 0.0, "DD-PBE0": -0.1, "HISS": -0.7}, "range_in_decades": 1.1}, "250 °C": {"prefactor_THz": 25.0, "log10_of_the_rate_per_second": {"r²SCAN": 4.2, "HSE06": 3.8, "DD-PBE0": 3.8, "HISS": 3.4}, "range_in_decades": 0.8}, "400 °C": {"prefactor_THz": 25.0, "log10_of_the_rate_per_second": {"r²SCAN": 6.2, "HSE06": 6.0, "DD-PBE0": 5.9, "HISS": 5.6}, "range_in_decades": 0.6}}}], "notes": ["At the start, relaxing in HSE06 led to another structure, with a move of 0.6 Å, so that has no value."]}, {"charge": "0", "start": {"vacant_O_site_in_the_perfect_film,_which_isn't_the_chosen_one": {"its_metals_(and_how_many_O_each_has)": "W at 1.81 Å (6 O), In at 2.12 Å (5 O)", "Bader_charge_e": -1.11, "electron's_potential_energy_over_the_mean_at_O_eV": -0.41}, "trapped_electrons": {"in_a_bond_or_lone_pair_whose_level_is_mixed_with_r²SCAN's_highest_valence_state,_or_lies_under_it": "In with 4 O (and gains 0.62 e), W with 4 O (and gains 0.54 e)", "closest_of_those_metals": "In–W at 2.86 Å, against 4.29 in the perfect film"}}, "search": "22 relaxations at neighbouring places, 16 NEBs and 17 saddles", "ionising": "It can give electrons to the conduction band. In r²SCAN the lowest such way found has its top 0.76 eV over the start. That is only an upper bound, and has no rate, since the band lies well over its true edge at this k-point.", "hops": "None with a converged saddle and its electrons trapped all the way was found within about 3.5 eV, which doesn't show that there is none.", "notes": ["The search went on past any minimum in which its electrons stayed on the same two metals, or in the same lone pair of a Sn, Sb or Ge, and counted that as its own site."]}], "note_on_the_runs": "A run of rough relaxations has up to four, with the time of all and the steps of the longest.", "run_times": ["rough r²SCAN relaxations of a search, in our DFT code, 11 runs (164 atoms): 247 to 1,456 s each on 4 vCPUs (AMD EPYC, Intel Xeon).", "rough r²SCAN bands, with their saddles and descents, in our DFT code, 27 runs (164 atoms): 171 to 3,569 s each on 4 vCPUs (AMD EPYC, Intel Xeon).", "r²SCAN saddle search and single point, in our DFT code, 4 runs (164 atoms): 455 to 1,450 s each on 8 vCPUs (AMD EPYC, Intel Xeon).", "single points in HSE06, DD-PBE0, HISS, with the search for lower states, in our DFT code, 6 runs (164 atoms): 43 to 46 s each on one H100.", "HSE06 saddle search and single point, in our DFT code, 3 runs (164 atoms): 33 to 39 s each on one H100.", "r²SCAN relaxation and single point, in our DFT code, 3 runs (164 atoms): 256 to 362 s each on 8 vCPUs (AMD EPYC).", "HSE06 relaxation and single point, in our DFT code, 3 runs (164 atoms): 22 to 24 s each on one H100.", "the whole cell's rough r²SCAN force constants, by finite differences, in our DFT code, 4 runs (164 atoms): 159 to 170 s each on one H100."]}